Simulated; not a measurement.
{"material": "P-42₁m BaSe₃(100) on P-3m1 Cs₂PtC₂(11-20)", "family": "junctions of semiconductors and insulators", "design": {"substrate": "Cs2PtC2", "film": "BaSe3", "fit": 1}, "method": "One abrupt interface between two stoichiometric slabs in vacuum, at 0 K, with the film strained to the substrate. Indices are on the axes of each space group's standard setting. Each crystal was relaxed beforehand in r²SCAN+rVV10 in VASP. The learned potential PET-MAD ranked its faces and endings, and with D3 chose the arrangement, and but for magnetic metals and some other magnets set the film's thinning and inner displacements and each slab's far face, which DFT holds as they are. r²SCAN+rVV10 in our DFT code (PAW, 480 eV, dipole correction) relaxed up to 6 Å on each side of the interface, and the same atoms of each slab alone, for up to three pairs of endings. The values are those of the pair with the highest work of separation less the cost of its two cuts, which is the potential's less what the bare slabs gain in DFT. Band edges are those of the unstrained bulk crystals in HSE06, plus any spin–orbit shift from r²SCAN in VASP, lined up by the atoms' potentials in each slab's middle, and followed to the interface along any field there.", "check_against_measurements": {"summary": "The valence offsets were compared with published measurements on 103 pairs, whatever face was measured, and the conduction offsets on 40, many of them derived from measured gaps. They were 0.91 and 0.93 eV off (root mean square). Half of the valence offsets were within 0.38 eV, but 19 missed by over 1 eV, and the worst by 3.9 eV. Sorted afterwards, those with a face that is said to be made neutral by a partly filled plane, or with a warning of a field, did no better than predicting no change, and those with a gap of over 6 eV were about 1.2 eV off. The work and the dipole are unchecked. About a fifth of the library was added after this comparison: most of its magnets, ordered alloys and semimetals, every crystal of over 24 atoms, and those with Pr, Nd or a noble gas.", "properties": {"valence offset": {"bar": "missed, with a mean error in a change of 0.92 eV, against a bar of 0.35 and 1.76 for predicting no change", "least_change_taken_as_resolved": "0.95 eV"}, "conduction offset": {"bar": "missed, with a mean error in a change of 0.70 eV, against a bar of 0.35 and 1.42 for predicting no change", "least_change_taken_as_resolved": "0.95 eV"}}}, "warnings": ["Nothing tests how far the two crystals would react in time, or whether this interface could be grown. Other faces, endings or oxygen contents can give very different values."], "caution": "Some of these results are doubtful; see the notes after them.", "substrate": {"formula": "Cs2PtC2", "space_group": "P-3m1", "lattice_lengths_A": [5.638, 5.638, 5.199], "face": "(11-20)", "cells_in_the_ending": 1, "outer_planes_before_relaxing": "Cs₂PtC₂, Cs₂PtC₂ at 2.8 Å", "on_the_relaxed_bare_face": "each element's outermost atom lies at a depth of 0.0 Å for Cs, 0.3 Å for C and 0.3 Å for Pt", "hse06_gap_eV": 1.51, "r2scan_rvv10_gap_without_spin_orbit_coupling_eV": 1.31, "spin_orbit_coupling_included": true, "bare_ionisation_energy_eV": 2.71, "bare_electron_affinity_eV": 1.19}, "film": {"formula": "BaSe3", "space_group": "P-42_1m", "lattice_lengths_A": [7.308, 7.308, 4.229], "face": "(100)", "cells_in_the_ending": 1, "outer_planes_before_relaxing": "Se, BaSe at 1.4 Å, Se at 2.8 Å", "on_the_relaxed_bare_face": "each element's outermost atom lies at a depth of 0.0 Å for Se and 1.7 Å for Ba", "note": "The lattice lengths are the unstrained crystal's, and the bare levels the strained film's.", "hse06_gap_eV": 1.86, "r2scan_rvv10_gap_without_spin_orbit_coupling_eV": 1.33, "spin_orbit_coupling_included": true, "bare_ionisation_energy_eV": 5.92, "bare_electron_affinity_eV": 4.06}, "fit": "5 cells of BaSe₃(100) on 3 of Cs₂PtC₂(11-20), with [01-2] along [1-101], in 152.3 Å² and 260 atoms; the film is strained by +3.1% and −4.4% in the plane and −0.3% along its normal", "values": {"valence_offset_eV": -1.17, "conduction_offset_eV": -0.83, "work_of_separation_J_per_m2": 0.49, "shortest_distance_across_A": 3.42, "interface_dipole_eV": 2.04, "alignment": "staggered (type II), with the lower conduction edge in BaSe₃ and the higher valence edge in Cs₂PtC₂"}, "standard_errors": {"valence_offset_eV": 0.07, "conduction_offset_eV": 0.07, "interface_dipole_eV": 0.07}, "definitions": {"valence_offset_eV": "The film's valence edge less the substrate's.", "conduction_offset_eV": "The film's conduction edge less the substrate's.", "work_of_separation_J_per_m2": "The energy to part the interface into two relaxed slabs, with the film still strained.", "shortest_distance_across_A": "The shortest distance between an atom of the substrate and one of the film.", "interface_dipole_eV": "How far joining raises the film's levels against the substrate's, from where a common vacuum level puts them.", "standard_errors": "Rough allowances for tied endings, a field in a slab, charge in r²SCAN's bands or a semimetal's gap on the k-mesh. They aren't statistical, and leave out the method's own error."}, "search": ["the learned potential PET-MAD, with D3's dispersion, relaxed 32 placings, and has a work of separation of 0.53 J/m² for this one", "Cs₂PtC₂ ends, before relaxing and in one cell of its face, in Cs₂PtC₂, Cs₂PtC₂ at 2.8 Å", "BaSe₃ ends, before relaxing and in one cell of its face, in Se, BaSe at 1.4 Å, Se at 2.8 Å"], "other_endings": [], "bonding": "shortest distance across 3.42 Å (Se–Cs, the film's atom first); contacts within 1.17 times their covalent radii and 0.7 Å of both atoms' shortest: Se–Cs 9.8 per nm² at 3.42–4.21 Å", "structure": {"cell_A": [[5.199, 9.766, 0.0], [-10.397, 9.766, 0.0], [0.0, 0.0, 61.44]], "symbols": "Cs Cs Pt C C Cs Cs Pt C C Cs Cs Pt C C Cs Cs Pt C C Cs Cs Pt C C Cs Cs Pt C C Cs Cs Pt C C Cs Cs Pt C C Cs Cs Pt C C Cs Cs Pt C C Cs Cs Pt C C Cs Cs Pt C C Cs Cs Pt C C Cs Cs Pt C C Cs Cs Pt C C Cs Cs Pt C C Cs Cs Pt C C Cs Cs Pt C C Cs Cs Pt C C Cs Cs Pt C C Cs Cs Pt C C Cs Cs Pt C C Cs Cs Pt C C Cs Cs Pt C C Se Ba Se Se Se Ba Se Se Se Ba Se Se Se Ba Se Se Se Ba Se Se Se Ba Se Se Se Ba Se Se Se Ba Se Se Se Ba Se Se Se Ba Se Se Se Ba Se Se Se Ba Se Se Se Ba Se Se Se Ba Se Se Se Ba Se Se Se Ba Se Se Se Ba Se Se Se Ba Se Se Se Ba Se Se Se Ba Se Se Se Ba Se Se Se Ba Se Se Se Ba Se Se Se Ba Se Se Se Ba Se Se Se Ba Se Se Se Ba Se Se Se Ba Se Se Se Ba Se Se Se Ba Se Se Se Ba Se Se Se Ba Se Se Se Ba Se Se Se Ba Se Se Se Ba Se Se", "substrate_atoms": 120, "positions_from_the_learned_potential_A": [[-6.92, 7.88, 6.68], [-3.48, 11.68, 6.67], [-5.21, 14.65, 7.13], [-1.98, 14.63, 7.13], [-3.25, 14.68, 7.13], [-1.47, 12.97, 9.76], [-3.75, 16.34, 9.76], [-5.2, 9.77, 9.39], [-1.96, 9.76, 9.42], [-3.23, 9.79, 9.42], [-6.64, 8.14, 12.45], [-3.76, 11.39, 12.45], [-5.2, 14.65, 12.45], [-1.96, 14.65, 12.45], [-3.23, 14.65, 12.45], [-1.44, 13.02, 15.27], [-3.76, 16.28, 15.27], [-5.2, 9.77, 15.27], [-1.96, 9.77, 15.27], [-3.23, 9.77, 15.27], [-6.64, 8.14, 18.09], [-3.76, 11.39, 18.09], [-5.2, 14.65, 18.09], [-1.96, 14.65, 18.09], [-3.23, 14.65, 18.09], [-1.44, 13.02, 20.91], [-3.76, 16.28, 20.91], [-5.2, 9.77, 20.91], [-1.96, 9.77, 20.91], [-3.23, 9.77, 20.91], [-6.6, 7.99, 23.64], [-3.68, 11.46, 23.86], [-5.11, 14.64, 23.62], [-1.88, 14.59, 23.74], [-3.14, 14.64, 23.67], [-1.26, 12.14, 27.86], [-3.59, 16.04, 26.82], [-5.12, 9.52, 26.32], [-1.88, 9.54, 26.25], [-3.15, 9.58, 26.29], [3.48, 7.88, 6.68], [-8.68, 11.68, 6.67], [-0.01, 4.89, 7.13], [-7.18, 14.63, 7.13], [1.95, 4.91, 7.13], [-6.67, 12.97, 9.76], [1.45, 6.58, 9.76], [0.0, 0.01, 9.39], [-7.16, 9.76, 9.42], [-8.43, 9.79, 9.42], [3.76, 8.14, 12.45], [-8.96, 11.39, 12.45], [0.0, 4.88, 12.45], [-7.16, 14.65, 12.45], [1.96, 4.88, 12.45], [-6.64, 13.02, 15.27], [1.44, 6.51, 15.27], [-0.0, 0.0, 15.27], [-7.16, 9.77, 15.27], [-8.43, 9.77, 15.27], [3.76, 8.14, 18.09], [-8.96, 11.39, 18.09], [0.0, 4.88, 18.09], [-7.16, 14.65, 18.09], [1.96, 4.88, 18.09], [-6.64, 13.02, 20.91], [1.44, 6.51, 20.91], [-0.0, 0.0, 20.91], [-7.16, 9.77, 20.91], [-8.43, 9.77, 20.91], [3.69, 8.05, 23.75], [-8.62, 11.4, 23.86], [0.09, 4.77, 23.72], [-7.07, 14.63, 23.65], [2.06, 4.85, 23.68], [-7.34, 11.41, 28.68], [1.56, 6.93, 27.95], [-5.11, 19.32, 26.35], [-7.08, 9.43, 26.33], [-8.35, 9.45, 26.32], [-1.72, 7.88, 6.68], [1.72, 11.68, 6.67], [-0.01, 14.65, 7.13], [-1.98, 4.87, 7.13], [-3.25, 4.91, 7.13], [-1.47, 3.2, 9.76], [-3.75, 6.58, 9.76], [0.0, 9.77, 9.39], [3.23, 9.76, 9.42], [1.97, 9.79, 9.42], [-1.44, 8.14, 12.45], [1.44, 11.39, 12.45], [-5.2, 4.88, 12.45], [-1.96, 4.88, 12.45], [-3.23, 4.88, 12.45], [-1.44, 3.26, 15.27], [-3.76, 6.51, 15.27], [0.0, 9.77, 15.27], [3.23, 9.77, 15.27], [1.96, 9.77, 15.27], [-1.44, 8.14, 18.09], [1.44, 11.39, 18.09], [-5.2, 4.88, 18.09], [-1.96, 4.88, 18.09], [-3.23, 4.88, 18.09], [-1.44, 3.26, 20.91], [-3.76, 6.51, 20.91], [-0.0, 9.77, 20.91], [3.23, 9.77, 20.91], [1.96, 9.77, 20.91], [-1.36, 7.95, 23.64], [1.41, 11.4, 23.76], [-5.11, 4.84, 23.79], [-1.88, 4.76, 23.78], [-3.14, 4.83, 23.8], [-1.19, 3.01, 26.67], [-3.45, 6.58, 26.85], [0.09, 9.55, 26.26], [3.32, 9.64, 26.42], [2.05, 9.64, 26.37], [-6.26, 8.52, 54.77], [-4.86, 10.99, 53.07], [-8.01, 9.47, 53.5], [-3.97, 17.55, 52.15], [-5.7, 8.65, 51.0], [-8.49, 10.02, 49.72], [-3.95, 7.75, 49.64], [-4.97, 17.23, 48.32], [-6.55, 8.49, 47.42], [-4.82, 11.01, 46.05], [-8.3, 9.37, 46.05], [-4.13, 17.48, 44.67], [-5.68, 8.64, 43.78], [-8.44, 10.03, 42.41], [-3.92, 7.76, 42.42], [-4.97, 17.23, 41.04], [-6.55, 8.49, 40.14], [-4.82, 11.01, 38.77], [-8.3, 9.37, 38.77], [-4.13, 17.48, 37.39], [-5.68, 8.64, 36.5], [-8.4, 10.0, 35.16], [-3.93, 7.69, 35.19], [-4.92, 17.21, 33.85], [-6.78, 8.37, 32.58], [-4.74, 10.96, 31.9], [-8.68, 9.19, 31.27], [-4.66, 17.3, 29.99], [-0.03, 14.38, 54.77], [-3.82, 7.08, 53.07], [-1.77, 15.32, 53.5], [-2.93, 13.64, 52.15], [-4.66, 4.75, 51.0], [-2.25, 15.88, 49.72], [-2.91, 3.84, 49.64], [-3.93, 13.33, 48.32], [-0.31, 14.35, 47.42], [-3.78, 7.11, 46.05], [-2.06, 15.23, 46.05], [-3.09, 13.57, 44.67], [-4.64, 4.73, 43.78], [-2.2, 15.89, 42.41], [-2.88, 3.85, 42.42], [-3.93, 13.33, 41.04], [-0.31, 14.35, 40.14], [-3.78, 7.11, 38.77], [-2.06, 15.23, 38.77], [-3.09, 13.57, 37.39], [-4.64, 4.73, 36.5], [-2.15, 15.87, 35.14], [-2.89, 3.8, 35.17], [-3.86, 13.28, 33.84], [-0.58, 14.23, 32.49], [-3.78, 7.06, 31.82], [-2.46, 15.08, 31.12], [-3.78, 13.45, 29.89], [1.01, 10.47, 54.77], [-2.78, 3.17, 53.07], [-0.73, 11.42, 53.5], [-1.89, 9.74, 52.15], [1.58, 10.61, 51.0], [-1.21, 11.97, 49.72], [3.33, 9.7, 49.64], [-2.89, 9.42, 48.32], [0.73, 10.45, 47.42], [-2.74, 3.2, 46.05], [-1.02, 11.33, 46.05], [-2.05, 9.67, 44.67], [1.6, 10.59, 43.78], [-1.16, 11.98, 42.41], [3.36, 9.71, 42.42], [-2.89, 9.42, 41.04], [0.73, 10.45, 40.14], [-2.74, 3.2, 38.77], [-1.02, 11.33, 38.77], [-2.05, 9.67, 37.39], [1.6, 10.59, 36.5], [-1.12, 11.96, 35.15], [3.36, 9.66, 35.19], [-2.82, 9.34, 33.84], [0.51, 10.31, 32.61], [-2.72, 3.15, 31.82], [-1.37, 11.1, 31.29], [-2.53, 9.49, 29.95], [2.05, 6.56, 54.77], [3.46, 9.03, 53.07], [0.31, 7.51, 53.5], [-0.85, 5.83, 52.15], [2.62, 6.7, 51.0], [-0.17, 8.07, 49.72], [-6.03, 15.56, 49.64], [-1.85, 5.52, 48.32], [1.77, 6.54, 47.42], [3.5, 9.06, 46.05], [0.02, 7.42, 46.05], [-1.01, 5.76, 44.67], [2.64, 6.68, 43.78], [-0.12, 8.07, 42.41], [-6.0, 15.57, 42.42], [-1.85, 5.52, 41.04], [1.77, 6.54, 40.14], [3.5, 9.06, 38.77], [0.02, 7.42, 38.77], [-1.01, 5.76, 37.39], [2.64, 6.68, 36.5], [-0.08, 8.05, 35.17], [-5.98, 15.53, 35.21], [-1.8, 5.46, 33.8], [1.52, 6.45, 32.51], [3.53, 9.04, 31.85], [-0.34, 7.29, 31.14], [-1.48, 5.58, 29.85], [-7.3, 12.42, 54.77], [-5.9, 14.89, 53.07], [1.35, 3.61, 53.5], [0.19, 1.92, 52.15], [-6.74, 12.56, 51.0], [0.87, 4.16, 49.72], [-4.99, 11.65, 49.64], [-0.81, 1.61, 48.32], [-7.59, 12.4, 47.42], [-5.86, 14.92, 46.05], [1.06, 3.52, 46.05], [0.03, 1.85, 44.67], [-6.72, 12.54, 43.78], [0.92, 4.17, 42.41], [-4.96, 11.67, 42.42], [-0.81, 1.61, 41.04], [-7.59, 12.4, 40.14], [-5.86, 14.92, 38.77], [1.06, 3.52, 38.77], [0.03, 1.85, 37.39], [-6.72, 12.54, 36.5], [0.95, 4.15, 35.15], [-4.95, 11.61, 35.2], [-0.76, 1.57, 33.83], [-7.82, 12.28, 32.54], [-5.85, 14.9, 31.91], [0.74, 3.4, 31.18], [-0.4, 1.7, 29.94]], "relaxed_positions_A": [[-6.92, 7.88, 6.68], [-3.48, 11.68, 6.67], [-5.21, 14.65, 7.13], [-1.98, 14.63, 7.13], [-3.25, 14.68, 7.13], [-1.47, 12.97, 9.76], [-3.75, 16.34, 9.76], [-5.2, 9.77, 9.39], [-1.96, 9.76, 9.42], [-3.23, 9.79, 9.42], [-6.64, 8.14, 12.45], [-3.76, 11.39, 12.45], [-5.2, 14.65, 12.45], [-1.96, 14.65, 12.45], [-3.23, 14.65, 12.45], [-1.44, 13.02, 15.27], [-3.76, 16.28, 15.27], [-5.2, 9.77, 15.27], [-1.96, 9.77, 15.27], [-3.23, 9.77, 15.27], [-6.64, 8.14, 18.09], [-3.76, 11.39, 18.09], [-5.2, 14.65, 18.09], [-1.96, 14.65, 18.09], [-3.23, 14.65, 18.09], [-1.44, 13.02, 20.91], [-3.76, 16.28, 20.91], [-5.2, 9.77, 20.91], [-1.96, 9.77, 20.91], [-3.23, 9.77, 20.91], [-6.61, 7.94, 23.62], [-3.73, 11.39, 23.85], [-5.14, 14.6, 23.7], [-1.9, 14.53, 23.8], [-3.17, 14.59, 23.73], [-1.65, 12.28, 27.6], [-3.59, 15.97, 26.81], [-5.15, 9.41, 26.37], [-1.9, 9.45, 26.34], [-3.18, 9.46, 26.36], [3.48, 7.88, 6.68], [-8.68, 11.68, 6.67], [-0.01, 4.89, 7.13], [-7.18, 14.63, 7.13], [1.95, 4.91, 7.13], [-6.67, 12.97, 9.76], [1.45, 6.58, 9.76], [0.0, 0.01, 9.39], [-7.16, 9.76, 9.42], [-8.43, 9.79, 9.42], [3.76, 8.14, 12.45], [-8.96, 11.39, 12.45], [0.0, 4.88, 12.45], [-7.16, 14.65, 12.45], [1.96, 4.88, 12.45], [-6.64, 13.02, 15.27], [1.44, 6.51, 15.27], [0.0, 0.0, 15.27], [-7.16, 9.77, 15.27], [-8.43, 9.77, 15.27], [3.76, 8.14, 18.09], [-8.96, 11.39, 18.09], [0.0, 4.88, 18.09], [-7.16, 14.65, 18.09], [1.96, 4.88, 18.09], [-6.64, 13.02, 20.91], [1.44, 6.51, 20.91], [0.0, 0.0, 20.91], [-7.16, 9.77, 20.91], [-8.43, 9.77, 20.91], [3.67, 8.02, 23.77], [-8.64, 11.36, 23.84], [0.07, 4.8, 23.82], [-7.1, 14.58, 23.77], [2.03, 4.84, 23.81], [-7.67, 11.58, 28.43], [1.53, 6.79, 27.81], [-5.14, 19.28, 26.44], [-7.11, 9.35, 26.36], [-8.38, 9.38, 26.35], [-1.72, 7.88, 6.68], [1.72, 11.68, 6.67], [-0.01, 14.65, 7.13], [-1.98, 4.87, 7.13], [-3.25, 4.91, 7.13], [-1.47, 3.2, 9.76], [-3.75, 6.58, 9.76], [0.0, 9.77, 9.39], [3.23, 9.76, 9.42], [1.97, 9.79, 9.42], [-1.44, 8.14, 12.45], [1.44, 11.39, 12.45], [-5.2, 4.88, 12.45], [-1.96, 4.88, 12.45], [-3.23, 4.88, 12.45], [-1.44, 3.26, 15.27], [-3.76, 6.51, 15.27], [0.0, 9.77, 15.27], [3.23, 9.77, 15.27], [1.96, 9.77, 15.27], [-1.44, 8.14, 18.09], [1.44, 11.39, 18.09], [-5.2, 4.88, 18.09], [-1.96, 4.88, 18.09], [-3.23, 4.88, 18.09], [-1.44, 3.26, 20.91], [-3.76, 6.51, 20.91], [0.0, 9.77, 20.91], [3.23, 9.77, 20.91], [1.96, 9.77, 20.91], [-1.36, 7.98, 23.64], [1.43, 11.35, 23.76], [-5.14, 4.78, 23.84], [-1.9, 4.77, 23.84], [-3.17, 4.8, 23.84], [-1.29, 2.99, 26.68], [-3.54, 6.42, 26.81], [0.06, 9.54, 26.38], [3.3, 9.61, 26.53], [2.02, 9.64, 26.48], [-6.16, 8.6, 54.72], [-4.76, 11.06, 53.02], [-7.91, 9.54, 53.45], [-3.87, 17.63, 52.1], [-5.6, 8.73, 50.94], [-8.39, 10.1, 49.67], [-3.85, 7.82, 49.58], [-4.87, 17.31, 48.27], [-6.45, 8.57, 47.37], [-4.72, 11.09, 46.0], [-8.2, 9.45, 46.0], [-4.03, 17.56, 44.62], [-5.57, 8.72, 43.73], [-8.34, 10.1, 42.36], [-3.82, 7.84, 42.36], [-4.87, 17.31, 40.98], [-6.45, 8.57, 40.09], [-4.72, 11.09, 38.72], [-8.2, 9.45, 38.71], [-4.03, 17.56, 37.34], [-5.57, 8.72, 36.45], [-8.31, 10.08, 35.05], [-3.82, 7.78, 35.15], [-4.86, 17.22, 33.79], [-6.7, 8.56, 32.53], [-4.65, 11.16, 31.57], [-8.6, 9.33, 31.2], [-4.5, 17.42, 29.97], [0.08, 14.45, 54.72], [-3.72, 7.16, 53.02], [-1.67, 15.4, 53.45], [-2.83, 13.72, 52.1], [-4.56, 4.83, 50.94], [-2.15, 15.96, 49.67], [-2.81, 3.92, 49.58], [-3.83, 13.41, 48.27], [-0.21, 14.43, 47.37], [-3.68, 7.18, 46.0], [-1.96, 15.31, 46.0], [-2.99, 13.65, 44.62], [-4.53, 4.81, 43.73], [-2.1, 15.96, 42.36], [-2.78, 3.93, 42.36], [-3.83, 13.41, 40.98], [-0.21, 14.43, 40.09], [-3.68, 7.18, 38.72], [-1.96, 15.31, 38.71], [-2.99, 13.65, 37.34], [-4.53, 4.81, 36.45], [-2.0, 15.92, 34.94], [-2.75, 3.88, 35.2], [-3.85, 13.31, 33.76], [-0.4, 14.32, 32.54], [-3.78, 7.13, 31.78], [-2.9, 13.88, 30.49], [-4.82, 13.34, 29.09], [1.12, 10.55, 54.72], [-2.68, 3.25, 53.02], [-0.63, 11.5, 53.45], [-1.79, 9.82, 52.1], [1.68, 10.69, 50.94], [-1.11, 12.05, 49.67], [3.43, 9.78, 49.58], [-2.79, 9.5, 48.27], [0.83, 10.53, 47.37], [-2.64, 3.28, 46.0], [-0.92, 11.41, 46.0], [-1.95, 9.74, 44.62], [1.7, 10.67, 43.73], [-1.06, 12.06, 42.36], [3.46, 9.79, 42.36], [-2.79, 9.5, 40.98], [0.83, 10.53, 40.09], [-2.64, 3.28, 38.72], [-0.92, 11.41, 38.71], [-1.95, 9.74, 37.34], [1.7, 10.67, 36.45], [-0.98, 12.08, 34.91], [3.45, 9.71, 35.17], [-2.81, 9.44, 33.77], [0.64, 10.3, 32.58], [-2.8, 3.23, 31.86], [-1.22, 11.45, 31.3], [-2.25, 9.67, 30.0], [2.15, 6.64, 54.72], [3.56, 9.11, 53.02], [0.41, 7.59, 53.45], [-0.75, 5.91, 52.1], [2.72, 6.78, 50.94], [-0.07, 8.14, 49.67], [-5.92, 15.64, 49.58], [-1.75, 5.59, 48.27], [1.87, 6.62, 47.37], [3.6, 9.14, 46.0], [0.12, 7.5, 46.0], [-0.91, 5.84, 44.62], [2.74, 6.76, 43.73], [-0.02, 8.15, 42.36], [-5.9, 15.65, 42.36], [-1.75, 5.59, 40.98], [1.87, 6.62, 40.09], [3.6, 9.14, 38.72], [0.12, 7.5, 38.71], [-0.91, 5.84, 37.34], [2.74, 6.76, 36.45], [-0.01, 8.14, 35.05], [-5.92, 15.55, 35.15], [-1.74, 5.54, 33.8], [1.56, 6.5, 32.42], [3.59, 9.1, 31.75], [-0.3, 7.5, 31.11], [-1.4, 5.72, 29.88], [-7.2, 12.5, 54.72], [-5.8, 14.97, 53.02], [1.45, 3.68, 53.45], [0.29, 2.0, 52.1], [-6.64, 12.64, 50.94], [0.97, 4.24, 49.67], [-4.88, 11.73, 49.58], [-0.71, 1.69, 48.27], [-7.49, 12.48, 47.37], [-5.75, 15.0, 46.0], [1.16, 3.59, 46.0], [0.13, 1.93, 44.62], [-6.61, 12.62, 43.73], [1.02, 4.25, 42.36], [-4.86, 11.74, 42.36], [-0.71, 1.69, 40.98], [-7.49, 12.48, 40.09], [-5.75, 15.0, 38.72], [1.16, 3.59, 38.71], [0.13, 1.93, 37.34], [-6.61, 12.62, 36.45], [1.05, 4.23, 35.04], [-4.89, 11.66, 35.15], [-0.71, 1.62, 33.8], [-7.83, 12.36, 32.48], [-5.8, 14.93, 31.72], [0.74, 3.56, 31.19], [-0.4, 1.84, 29.96]], "largest_force_eV_per_A": 0.055}, "notes_on_the_results": {"warnings": ["The slab of Cs₂PtC₂ carries a field, by which its levels are put 0.43 eV higher at the interface than in its middle. The values are less sure for that.", "The joined cell has next to no gap in r²SCAN, so the offsets depend on how the states there are filled.", "The joined cell has rearranged, moving an atom of Cs in Cs₂PtC₂ by 2.6 Å and an atom of Se in BaSe₃ by 2.1 Å, and another search could end elsewhere.", "The crystals have begun to react or mix, and the values include that. These atoms have lost at least half of their shortest bonds to their own crystal, and are bonded to the other: 2 Cs of Cs₂PtC₂ (from C to Se)."]}, "run_times": ["structure search with the learned potential PET-MAD and D3 (260 atoms): 776 s on 16 vCPUs (AMD EPYC).", "r²SCAN+rVV10 potentials and edges of a bulk crystal in our DFT code, 2 runs (5 to 8 atoms): 6 s each on 16 vCPUs (AMD EPYC).", "HSE06 band edges of a bulk crystal in our DFT code, 2 runs (5 to 8 atoms): 8 to 23 s each on 16 vCPUs (AMD EPYC).", "r²SCAN+rVV10 relaxation of a slab in our DFT code (260 atoms): 1,268 s on 60 vCPUs (AMD EPYC).", "r²SCAN+rVV10 single point of a slab in our DFT code, 3 runs (120 to 260 atoms): 82 to 615 s each on 16 vCPUs (AMD EPYC, Intel Xeon).", "r²SCAN+rVV10 relaxation of a slab in our DFT code, 2 runs (120 to 140 atoms): 208 to 450 s each on 16 vCPUs (AMD EPYC, Intel Xeon).", "r²SCAN+rVV10 relaxation of a slab in our DFT code, with no result as it stopped with an error, 2 runs: 533 to 574 s each on 16 vCPUs (Intel Xeon)."]}